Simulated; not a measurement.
{"material": "P-3m1 Ag₂F(01-11) on R-3m RbNdS₂(10-14)", "family": "metals on semiconductors and insulators", "design": {"substrate": "RbNdS2", "film": "Ag2F", "fit": 1}, "method": "One abrupt interface between two stoichiometric slabs in vacuum, at 0 K, with the film strained to the substrate. Indices are on the axes of each space group's standard setting. Each crystal was relaxed beforehand in r²SCAN+rVV10 in VASP. The learned potential PET-MAD ranked its faces and endings, and with D3 chose the arrangement, and but for magnetic metals and some other magnets set the film's thinning and inner displacements and each slab's far face, which DFT holds as they are. r²SCAN+rVV10 in our DFT code (PAW, 480 eV, dipole correction) relaxed up to 6 Å on each side of the interface, and the same atoms of each slab alone, for up to three pairs of endings. The values are those of the pair with the highest work of separation less the cost of its two cuts, which is the potential's less what the bare slabs gain in DFT. Band edges are those of the unstrained bulk crystals in HSE06, plus any spin–orbit shift from r²SCAN in VASP, lined up by the atoms' potentials in each slab's middle, and followed to the interface along any field there.", "check_against_measurements": {"summary": "The barriers were compared with published measurements on 249 pairs, whatever face was measured and with a pair's two barriers related by its measured gap, and were 0.45 eV off for electrons and 0.53 for holes (root mean square), with the largest misses on wide gaps. Their differences between two substrates under one metal beat predicting none, though for electrons only narrowly without the gaps of over 5 eV, but those between two metals on one substrate didn't: they were 0.44 eV off against 0.38, though 70% of those measured at 0.2 eV or more had the right sign. The works were compared with those of 62 pairs, mostly from liquid drops on ceramics or glass and then raised by 28% (the median by which the solid metals' calculated surface energies exceed their liquids' measured surface tensions), and were 0.76 J/m² too high on average, most of all on nitrides, SiC and diamond, and their differences were worse than predicting none (1.04 against 0.54 J/m²). The dipole is unchecked. Where two metals' barriers were calculated to differ by 0.65 eV or more, the measured difference was typically a third of that, so a ranking of metals is the calculation's, and may not hold in real contacts. The 25 electron barriers that were calculated at 0.6 eV or less, with 1.5 eV or more for holes, were 0.5 eV too low on average. About a fifth of the library was added after this comparison: most of its magnets, ordered alloys and semimetals, every crystal of over 24 atoms, and those with Pr, Nd or a noble gas. Eleven electron barriers with those metals, seven of them Cr's, were then 0.77 eV off, or 0.43 without Cr on BN, which was 2.2 eV too low. Three more were stopped unfinished.", "properties": {"electron barrier": {"bar": "missed, with an error in a change of substrate of 0.63 eV, against a bar of 0.40 and 1.31 for predicting no change", "least_change_taken_as_resolved": "0.65 eV"}, "hole barrier": {"bar": "missed, with an error in a change of substrate of 0.80 eV, against a bar of 0.40 and 1.71 for predicting no change", "least_change_taken_as_resolved": "0.8 eV"}}, "failed": {"a barrier's change between two metals on one substrate": "an error of 0.44 eV, against a bar of 0.40 and 0.38 for predicting no change", "work of separation": "an error in a change of 1.04 J/m², against a bar of 0.45 and 0.54 for predicting no change"}}, "known_limit": "Against measurements of liquid metals on crystals with a gap, this method's works of separation did worse than predicting no change. They are those of ideal, clean faces, and can be many times the measured ones, above all on diamond, SiC and nitrides.", "warnings": ["The 4f electrons of Nd are held in the core, as for a trivalent atom, by pslibrary's PAW files with an added f projector that was set by agreement with VASP.", "In real RbNdS₂, 4f levels can lie inside this gap, which may then be narrower, and neither code has them.", "Nothing tests how far the two crystals would react in time, or whether this interface could be grown. Other faces, endings or oxygen contents can give very different values."], "caution": "Some of these results are doubtful; see the notes after them.", "substrate": {"formula": "RbNdS2", "space_group": "R-3m", "lattice_lengths_A": [4.196, 4.196, 22.913], "face": "(10-14)", "cells_in_the_ending": 1, "outer_planes_before_relaxing": "RbNdS, S at 0.4 Å", "on_the_relaxed_bare_face": "each element's outermost atom lies at a depth of 0.0 Å for Rb, 0.1 Å for S and 0.4 Å for Nd", "hse06_gap_eV": 3.08, "r2scan_rvv10_gap_without_spin_orbit_coupling_eV": 2.53, "spin_orbit_coupling_included": true, "bare_ionisation_energy_eV": 5.21, "bare_electron_affinity_eV": 2.13}, "film": {"formula": "Ag2F", "space_group": "P-3m1", "lattice_lengths_A": [2.97, 2.97, 5.714], "face": "(01-11)", "cells_in_the_ending": 1, "outer_planes_before_relaxing": "Ag₂F, Ag₂F at 2.4 Å", "on_the_relaxed_bare_face": "each element's outermost atom lies at a depth of 0.0 Å for F and 0.1 Å for Ag", "note": "The lattice lengths are the unstrained crystal's, and the bare levels the strained film's.", "bare_work_function_eV": 4.7}, "fit": "6 cells of Ag₂F(01-11) on 3 of RbNdS₂(10-14), with [2-1-10] along [20-2-1], in 113.8 Å² and 162 atoms; the film is strained by +1.5% and +0.4% in the plane and −0.7% along its normal", "values": {"electron_barrier_eV": 1.48, "hole_barrier_eV": 1.59, "work_of_separation_J_per_m2": 0.94, "shortest_distance_across_A": 2.31, "interface_dipole_eV": 1.08}, "standard_errors": {}, "definitions": {"electron_barrier_eV": "The substrate's conduction edge less the Fermi level.", "hole_barrier_eV": "The Fermi level less the substrate's valence edge.", "work_of_separation_J_per_m2": "The energy to part the interface into two relaxed slabs, with the film still strained.", "shortest_distance_across_A": "The shortest distance between an atom of the substrate and one of the film.", "interface_dipole_eV": "How far joining raises the film's levels against the substrate's, from where a common vacuum level puts them."}, "search": ["the learned potential PET-MAD, with D3's dispersion, relaxed 32 placings, and has a work of separation of 0.94 J/m² for this one", "RbNdS₂ ends, before relaxing and in one cell of its face, in RbNdS, S at 0.4 Å", "Ag₂F ends, before relaxing and in one cell of its face, in Ag₂F, Ag₂F at 2.4 Å", "the potential has no spin, and was given La in place of Nd"], "other_endings": [], "bonding": "shortest distance across 2.31 Å (F–Nd, the film's atom first); contacts within 1.17 times their covalent radii and 0.7 Å of both atoms' shortest: F–Nd 2.6 per nm² at 2.31–2.36 Å, Ag–S 4.4 per nm² at 2.60–2.85 Å, F–Rb 2.6 per nm² at 2.72–3.22 Å, Ag–Rb 3.5 per nm² at 3.13–3.47 Å, Ag–Nd 1.8 per nm² at 3.28–3.53 Å", "structure": {"cell_A": [[0.0, 9.045, 0.0], [-12.587, 0.0, 0.0], [0.0, 0.0, 43.2]], "symbols": "S Rb Nd S S Rb Nd S S Rb Nd S S Rb Nd S S Rb Nd S S Rb Nd S S Rb Nd S S Rb Nd S S Rb Nd S S Rb Nd S S Rb Nd S S Rb Nd S S Rb Nd S S Rb Nd S S Rb Nd S S Rb Nd S S Rb Nd S S Rb Nd S Ag F Ag Ag F Ag Ag F Ag Ag F Ag Ag F Ag Ag F Ag Ag F Ag Ag F Ag Ag F Ag Ag F Ag Ag F Ag Ag F Ag Ag F Ag Ag F Ag Ag F Ag Ag F Ag Ag F Ag Ag F Ag Ag F Ag Ag F Ag Ag F Ag Ag F Ag Ag F Ag Ag F Ag Ag F Ag Ag F Ag Ag F Ag Ag F Ag Ag F Ag Ag F Ag", "substrate_atoms": 72, "positions_from_the_learned_potential_A": [[-8.39, 1.72, 7.59], [-6.29, 8.16, 7.6], [-6.29, 3.55, 7.9], [-4.19, 5.56, 7.95], [-6.29, 3.72, 10.7], [-4.19, 1.15, 10.85], [-4.2, 5.73, 10.83], [-6.29, 7.67, 11.03], [-8.39, 5.79, 13.77], [-6.29, 3.21, 13.97], [-6.29, 7.73, 13.97], [-4.2, 0.62, 14.18], [-6.29, 7.74, 16.84], [-4.2, 5.15, 17.04], [-4.2, 0.63, 17.04], [-6.29, 2.57, 17.25], [-8.39, 0.68, 19.91], [-6.24, 7.17, 20.16], [-6.27, 2.66, 20.16], [-4.18, 4.6, 20.53], [-6.48, 2.68, 22.99], [-8.45, 0.15, 23.06], [-4.35, 4.54, 23.61], [-6.37, 6.69, 23.4], [-4.19, 1.72, 7.59], [-2.09, 8.16, 7.6], [-2.1, 3.55, 7.9], [-12.59, 5.56, 7.95], [-2.1, 3.72, 10.7], [-12.59, 1.15, 10.85], [-0.0, 5.73, 10.83], [-2.1, 7.67, 11.03], [-4.2, 5.79, 13.77], [-2.1, 3.21, 13.97], [-2.1, 7.73, 13.97], [-0.0, 0.62, 14.18], [-2.1, 7.74, 16.84], [0.0, 5.15, 17.04], [0.0, 0.63, 17.04], [-2.1, 2.57, 17.25], [-4.18, 0.68, 19.97], [-2.14, 7.19, 20.36], [-2.1, 2.66, 20.26], [-0.01, 4.65, 20.37], [-1.97, 2.74, 23.17], [-4.3, 0.29, 23.39], [-12.52, 4.71, 23.3], [-2.14, 6.59, 23.94], [-12.58, 1.72, 7.59], [-10.48, 8.16, 7.6], [-10.49, 3.55, 7.9], [-8.39, 5.56, 7.95], [-10.49, 3.72, 10.7], [-8.39, 1.15, 10.85], [-8.39, 5.73, 10.83], [-10.49, 7.67, 11.03], [-12.59, 5.79, 13.77], [-10.49, 3.21, 13.97], [-10.49, 7.73, 13.97], [-8.39, 0.62, 14.18], [-10.49, 7.74, 16.84], [-8.39, 5.15, 17.04], [-8.39, 0.63, 17.04], [-10.49, 2.57, 17.25], [-0.0, 0.67, 19.97], [-10.49, 7.18, 20.11], [-10.5, 2.65, 20.15], [-8.39, 4.63, 20.21], [-10.41, 2.76, 23.0], [-12.42, 0.18, 23.4], [-8.38, 4.77, 23.03], [-10.43, 6.64, 23.34], [-11.88, 1.28, 35.47], [-1.23, 8.82, 35.61], [-3.16, 1.29, 35.39], [-0.28, 8.82, 33.19], [-2.19, 1.28, 33.09], [-4.16, 8.84, 33.06], [-1.35, 1.25, 30.85], [-3.29, 8.84, 30.8], [-5.23, 1.35, 30.74], [-2.4, 8.78, 28.64], [-4.55, 1.37, 28.47], [-12.47, 1.34, 28.45], [-3.31, 1.21, 26.44], [-4.48, 2.79, 25.19], [-0.99, 8.85, 26.36], [-5.59, 8.82, 35.47], [-7.53, 7.31, 35.61], [-9.45, 8.82, 35.39], [-6.58, 7.31, 33.19], [-8.48, 8.82, 33.09], [-10.46, 7.33, 33.06], [-7.64, 8.79, 30.85], [-9.59, 7.33, 30.8], [-11.53, 8.89, 30.74], [-8.67, 7.31, 28.38], [-10.61, 8.88, 28.49], [-6.37, 8.85, 28.31], [-9.61, 8.94, 26.25], [-11.57, 1.3, 25.77], [-7.2, 7.3, 25.84], [-11.88, 7.31, 35.47], [-1.23, 5.8, 35.61], [-3.16, 7.32, 35.39], [-0.28, 5.81, 33.19], [-2.19, 7.31, 33.09], [-4.16, 5.82, 33.06], [-1.35, 7.28, 30.85], [-3.29, 5.82, 30.8], [-5.23, 7.38, 30.74], [-2.35, 5.84, 28.65], [-4.41, 7.35, 28.29], [-12.49, 7.31, 28.5], [-3.42, 7.35, 26.13], [-5.33, 9.02, 25.89], [-1.01, 5.95, 26.23], [-5.59, 5.8, 35.47], [-7.53, 4.3, 35.61], [-9.45, 5.81, 35.39], [-6.58, 4.3, 33.19], [-8.48, 5.8, 33.09], [-10.46, 4.32, 33.06], [-7.64, 5.77, 30.85], [-9.59, 4.32, 30.8], [-11.53, 5.87, 30.74], [-8.74, 4.35, 28.52], [-10.61, 5.81, 28.2], [-6.31, 5.88, 28.36], [-9.77, 6.06, 25.84], [-11.73, 7.53, 26.08], [-7.42, 4.41, 26.14], [-11.88, 4.29, 35.47], [-1.23, 2.79, 35.61], [-3.16, 4.3, 35.39], [-0.28, 2.79, 33.19], [-2.19, 4.3, 33.09], [-4.16, 2.81, 33.06], [-1.35, 4.27, 30.85], [-3.29, 2.81, 30.8], [-5.23, 4.37, 30.74], [-2.28, 2.7, 28.64], [-4.45, 4.36, 28.5], [-12.56, 4.32, 28.36], [-3.1, 4.22, 26.57], [-5.0, 5.36, 25.75], [-0.95, 2.63, 26.02], [-5.59, 2.79, 35.47], [-7.53, 1.28, 35.61], [-9.45, 2.8, 35.39], [-6.58, 1.28, 33.19], [-8.48, 2.79, 33.09], [-10.46, 1.3, 33.06], [-7.64, 2.76, 30.85], [-9.59, 1.3, 30.8], [-11.53, 2.86, 30.74], [-8.68, 1.39, 28.46], [-10.64, 2.88, 28.21], [-6.34, 2.91, 28.39], [-9.69, 2.82, 25.75], [-11.84, 4.36, 25.5], [-7.2, 1.51, 26.01]], "relaxed_positions_A": [[-8.39, 1.72, 7.59], [-6.29, 8.16, 7.6], [-6.29, 3.55, 7.9], [-4.19, 5.56, 7.95], [-6.29, 3.72, 10.7], [-4.19, 1.15, 10.85], [-4.2, 5.73, 10.83], [-6.29, 7.67, 11.03], [-8.39, 5.79, 13.77], [-6.29, 3.21, 13.97], [-6.29, 7.73, 13.97], [-4.2, 0.62, 14.18], [-6.29, 7.74, 16.84], [-4.2, 5.15, 17.04], [-4.2, 0.63, 17.04], [-6.29, 2.57, 17.25], [-8.4, 0.69, 19.87], [-6.25, 7.15, 20.14], [-6.27, 2.62, 20.11], [-4.2, 4.54, 20.52], [-6.5, 2.64, 22.93], [-8.46, 0.08, 23.02], [-4.36, 4.45, 23.55], [-6.42, 6.56, 23.4], [-4.19, 1.72, 7.59], [-2.09, 8.16, 7.6], [-2.1, 3.55, 7.9], [-12.59, 5.56, 7.95], [-2.1, 3.72, 10.7], [-12.59, 1.15, 10.85], [-0.0, 5.73, 10.83], [-2.1, 7.67, 11.03], [-4.2, 5.79, 13.77], [-2.1, 3.21, 13.97], [-2.1, 7.73, 13.97], [0.0, 0.62, 14.18], [-2.1, 7.74, 16.84], [0.0, 5.15, 17.04], [0.0, 0.63, 17.04], [-2.1, 2.57, 17.25], [-4.19, 0.69, 19.94], [-2.13, 7.16, 20.31], [-2.1, 2.64, 20.21], [-0.0, 4.58, 20.34], [-1.99, 2.68, 23.11], [-4.32, 0.23, 23.35], [-12.51, 4.61, 23.22], [-2.14, 6.49, 23.85], [-12.58, 1.72, 7.59], [-10.48, 8.16, 7.6], [-10.49, 3.55, 7.9], [-8.39, 5.56, 7.95], [-10.49, 3.72, 10.7], [-8.39, 1.15, 10.85], [-8.39, 5.73, 10.83], [-10.49, 7.67, 11.03], [-12.59, 5.79, 13.77], [-10.49, 3.21, 13.97], [-10.49, 7.73, 13.97], [-8.39, 0.62, 14.18], [-10.49, 7.74, 16.84], [-8.39, 5.15, 17.04], [-8.39, 0.63, 17.04], [-10.49, 2.57, 17.25], [-0.01, 0.68, 19.94], [-10.51, 7.16, 20.07], [-10.51, 2.6, 20.09], [-8.4, 4.58, 20.18], [-10.43, 2.7, 22.94], [-12.41, 0.12, 23.35], [-8.41, 4.67, 22.93], [-10.44, 6.53, 23.29], [-11.89, 1.25, 35.37], [-1.24, 8.79, 35.51], [-3.17, 1.26, 35.29], [-0.29, 8.79, 33.08], [-2.19, 1.25, 32.99], [-4.17, 8.81, 32.96], [-1.35, 1.22, 30.75], [-3.3, 8.81, 30.7], [-5.24, 1.32, 30.64], [-2.38, 8.76, 28.53], [-4.54, 1.38, 28.37], [-12.5, 1.28, 28.34], [-3.31, 1.18, 26.36], [-4.51, 2.77, 25.13], [-1.0, 8.8, 26.24], [-5.6, 8.79, 35.37], [-7.53, 7.28, 35.51], [-9.46, 8.8, 35.29], [-6.58, 7.29, 33.08], [-8.49, 8.79, 32.99], [-10.46, 7.3, 32.96], [-7.65, 8.76, 30.75], [-9.6, 7.3, 30.7], [-11.53, 8.86, 30.64], [-8.67, 7.29, 28.29], [-10.59, 8.85, 28.4], [-6.37, 8.82, 28.23], [-9.62, 8.91, 26.16], [-11.53, 1.27, 25.74], [-7.22, 7.29, 25.78], [-11.89, 7.28, 35.37], [-1.24, 5.78, 35.51], [-3.17, 7.29, 35.29], [-0.29, 5.78, 33.08], [-2.19, 7.28, 32.99], [-4.17, 5.8, 32.96], [-1.35, 7.25, 30.75], [-3.3, 5.8, 30.7], [-5.24, 7.35, 30.64], [-2.34, 5.82, 28.53], [-4.36, 7.3, 28.23], [-12.5, 7.29, 28.4], [-3.41, 7.31, 26.03], [-5.33, 8.98, 25.86], [-0.98, 5.9, 26.11], [-5.6, 5.77, 35.37], [-7.53, 4.27, 35.51], [-9.46, 5.78, 35.29], [-6.58, 4.27, 33.08], [-8.49, 5.78, 32.99], [-10.46, 4.29, 32.96], [-7.65, 5.74, 30.75], [-9.6, 4.29, 30.7], [-11.53, 5.85, 30.64], [-8.74, 4.33, 28.33], [-10.62, 5.78, 28.18], [-6.32, 5.88, 28.29], [-9.75, 5.97, 25.76], [-11.68, 7.51, 26.03], [-7.31, 4.41, 26.01], [-11.89, 4.27, 35.37], [-1.24, 2.76, 35.51], [-3.17, 4.27, 35.29], [-0.29, 2.76, 33.08], [-2.19, 4.27, 32.99], [-4.17, 2.78, 32.96], [-1.35, 4.24, 30.75], [-3.3, 2.78, 30.7], [-5.24, 4.34, 30.64], [-2.28, 2.68, 28.53], [-4.45, 4.34, 28.38], [-12.6, 4.31, 28.25], [-3.07, 4.18, 26.46], [-4.93, 5.32, 25.66], [-0.95, 2.58, 25.93], [-5.6, 2.76, 35.37], [-7.53, 1.25, 35.51], [-9.46, 2.77, 35.29], [-6.58, 1.26, 33.08], [-8.49, 2.76, 32.99], [-10.46, 1.27, 32.96], [-7.65, 2.73, 30.75], [-9.6, 1.27, 30.7], [-11.53, 2.83, 30.64], [-8.69, 1.37, 28.35], [-10.68, 2.85, 28.21], [-6.36, 2.9, 28.3], [-9.66, 2.86, 25.68], [-11.84, 4.29, 25.41], [-7.22, 1.51, 25.93]], "largest_force_eV_per_A": 0.073}, "notes_on_the_results": {"warnings": ["The joined cell has rearranged, moving an atom of F in Ag₂F by 1.3 Å, and another search could end elsewhere.", "The crystals have begun to react or mix, and the values include that. These atoms have lost at least half of their shortest bonds to their own crystal, and are bonded to the other: 1 Ag of Ag₂F (from F to Nd)."]}, "run_times": ["structure search with the learned potential PET-MAD and D3 (162 atoms): 218 s on 16 vCPUs (Intel Xeon).", "r²SCAN+rVV10 potentials and edges of a bulk crystal in our DFT code (4 atoms): 6 s on 16 vCPUs (AMD EPYC).", "HSE06 band edges of a bulk crystal in our DFT code (4 atoms): 14 s on 16 vCPUs (AMD EPYC).", "r²SCAN+rVV10 relaxation of a slab in our DFT code, 3 runs (72 to 162 atoms): 108 to 679 s each on 16 vCPUs (Intel Xeon).", "r²SCAN+rVV10 single point of a slab in our DFT code (162 atoms): 374 s on 60 vCPUs (Intel Xeon).", "r²SCAN+rVV10 single point of a slab in our DFT code, 2 runs (72 to 90 atoms): 79 to 154 s each on 16 vCPUs (AMD EPYC, Intel Xeon)."]}